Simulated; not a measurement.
{"material": "Fm-3m CaF₂(111) on P-3m1 BaMg₂Bi₂(0001)", "family": "junctions of semiconductors and insulators", "design": {"substrate": "BaMg2Bi2", "film": "CaF2", "fit": 1}, "method": "One abrupt interface between two stoichiometric slabs in vacuum, at 0 K, with the film strained to the substrate. Indices are on the axes of each space group's standard setting. Each crystal was relaxed beforehand in r²SCAN+rVV10 in VASP. The learned potential PET-MAD ranked its faces and endings, and with D3 chose the arrangement, and but for magnetic metals and some other magnets set the film's thinning and inner displacements and each slab's far face, which DFT holds as they are. r²SCAN+rVV10 in our DFT code (PAW, 480 eV, dipole correction) relaxed up to 6 Å on each side of the interface, and the same atoms of each slab alone, for up to three pairs of endings. The values are those of the pair with the highest work of separation less the cost of its two cuts, which is the potential's. Band edges are those of the unstrained bulk crystals in HSE06, plus any spin–orbit shift, lined up by the atoms' potentials in each slab's middle, and followed to the interface along any field there. The spin–orbit shifts of BaMg₂Bi₂ are HSE06's own, on that build. They're how far the whole zone's edges move, against the mean potential, when the coupling is turned on.", "check_against_measurements": {"summary": "The valence offsets were compared with published measurements on 103 pairs, whatever face was measured, and the conduction offsets on 40, many of them derived from measured gaps. They were 0.91 and 0.93 eV off (root mean square). Half of the valence offsets were within 0.38 eV, but 19 missed by over 1 eV, and the worst by 3.9 eV. Sorted afterwards, those with a face that is said to be made neutral by a partly filled plane, or with a warning of a field, did no better than predicting no change, and those with a gap of over 6 eV were about 1.2 eV off. The work and the dipole are unchecked. About a fifth of the library was added after this comparison: most of its magnets, ordered alloys and semimetals, every crystal of over 24 atoms, and those with Pr, Nd or a noble gas.", "properties": {"valence offset": {"bar": "missed, with a mean error in a change of 0.92 eV, against a bar of 0.35 and 1.76 for predicting no change", "least_change_taken_as_resolved": "0.95 eV"}, "conduction offset": {"bar": "missed, with a mean error in a change of 0.70 eV, against a bar of 0.35 and 1.42 for predicting no change", "least_change_taken_as_resolved": "0.95 eV"}}}, "known_limit": "Our DFT code often warns that a k-mesh, which is shifted off Γ, lacks the crystal's symmetry. For 107 bulk crystals with that warning, the HSE06 gaps were within 0.1 eV of VASP's. Its effect on the slabs is untested.", "warnings": ["Nothing tests how far the two crystals would react in time, or whether this interface could be grown. Other faces, endings or oxygen contents can give very different values."], "caution": "Some of these results are doubtful; see the notes after them.", "substrate": {"formula": "BaMg2Bi2", "space_group": "P-3m1", "lattice_lengths_A": [4.86, 4.86, 8.248], "face": "(0001)", "cells_in_the_ending": 1, "outer_planes_before_relaxing": "Mg, Bi at 0.9 Å", "on_the_relaxed_bare_face": "each element's outermost atom lies at a depth of 0.0 Å for Mg, 0.6 Å for Bi and 2.9 Å for Ba", "hse06_gap_eV": 0.49, "r2scan_rvv10_gap_without_spin_orbit_coupling_eV": 1.05, "spin_orbit_coupling_included": true, "bare_ionisation_energy_eV": 3.51, "bare_electron_affinity_eV": 3.02}, "film": {"formula": "CaF2", "space_group": "Fm-3m", "lattice_lengths_A": [5.427, 5.427, 5.427], "face": "(111)", "cells_in_the_ending": 1, "outer_planes_before_relaxing": "F, Ca at 0.8 Å, F at 1.6 Å", "on_the_relaxed_bare_face": "each element's outermost atom lies at a depth of 0.0 Å for F and 0.9 Å for Ca", "note": "The lattice lengths are the unstrained crystal's, and the bare levels the strained film's.", "hse06_gap_eV": 9.49, "r2scan_rvv10_gap_without_spin_orbit_coupling_eV": 7.94, "spin_orbit_coupling_included": false, "bare_ionisation_energy_eV": 9.97, "bare_electron_affinity_eV": 0.48}, "fit": "7 cells of CaF₂(111) on 4 of BaMg₂Bi₂(0001), with [12-3] along [11-20], in 81.8 Å² and 186 atoms; the film is strained by −4.2% and −4.2% in the plane and +4.7% along its normal", "values": {"valence_offset_eV": -7.76, "conduction_offset_eV": 1.25, "work_of_separation_J_per_m2": 0.4, "shortest_distance_across_A": 2.0, "interface_dipole_eV": -1.29, "alignment": "straddling (type I), with the lower conduction edge in BaMg₂Bi₂ and the higher valence edge in BaMg₂Bi₂"}, "standard_errors": {}, "definitions": {"valence_offset_eV": "The film's valence edge less the substrate's.", "conduction_offset_eV": "The film's conduction edge less the substrate's.", "work_of_separation_J_per_m2": "The energy to part the interface into two relaxed slabs, with the film still strained.", "shortest_distance_across_A": "The shortest distance between an atom of the substrate and one of the film.", "interface_dipole_eV": "How far joining raises the film's levels against the substrate's, from where a common vacuum level puts them."}, "search": ["the learned potential PET-MAD, with D3's dispersion, relaxed 32 placings, and has a work of separation of 0.73 J/m² for this one", "BaMg₂Bi₂ ends, before relaxing and in one cell of its face, in Mg, Bi at 0.9 Å", "CaF₂ ends, before relaxing and in one cell of its face, in F, Ca at 0.8 Å, F at 1.6 Å"], "other_endings": [], "bonding": "shortest distance across 2.00 Å (F–Mg, the film's atom first); contacts within 1.17 times their covalent radii and 0.7 Å of both atoms' shortest: F–Mg 4.9 per nm² at 2.00–2.14 Å, Ca–Bi 1.2 per nm² at 3.41 Å", "structure": {"cell_A": [[9.721, 0.0, 0.0], [-4.86, 8.419, 0.0], [0.0, 0.0, 56.0]], "symbols": "Mg Bi Ba Bi Mg Mg Bi Ba Bi Mg Mg Bi Ba Bi Mg Mg Bi Ba Bi Mg Mg Bi Ba Bi Mg Mg Bi Ba Bi Mg Mg Bi Ba Bi Mg Mg Bi Ba Bi Mg Mg Bi Ba Bi Mg Mg Bi Ba Bi Mg Mg Bi Ba Bi Mg Mg Bi Ba Bi Mg F Ca F F Ca F F Ca F F Ca F F Ca F F Ca F F Ca F F Ca F F Ca F F Ca F F Ca F F Ca F F Ca F F Ca F F Ca F F Ca F F Ca F F Ca F F Ca F F Ca F F Ca F F Ca F F Ca F F Ca F F Ca F F Ca F F Ca F F Ca F F Ca F F Ca F F Ca F F Ca F F Ca F F Ca F F Ca F F Ca F F Ca F F Ca F F Ca F F Ca F F Ca F F Ca F", "substrate_atoms": 60, "positions_from_the_learned_potential_A": [[2.43, 1.41, 6.51], [-0.0, 2.81, 7.06], [0.0, 0.0, 9.36], [2.43, 1.4, 11.57], [0.0, 2.81, 12.5], [2.43, 1.4, 14.51], [0.0, 2.81, 15.45], [0.0, 0.0, 17.63], [2.43, 1.4, 19.82], [0.0, 2.81, 20.75], [2.43, 1.4, 22.76], [0.0, 2.81, 23.69], [4.88, 8.36, 25.96], [2.32, 1.48, 28.11], [-0.13, 2.93, 28.92], [-0.0, 5.61, 6.51], [-2.43, 7.02, 7.06], [-2.43, 4.21, 9.36], [0.0, 5.61, 11.57], [-2.43, 7.02, 12.5], [0.0, 5.61, 14.51], [-2.43, 7.02, 15.45], [-2.43, 4.21, 17.63], [0.0, 5.61, 19.82], [-2.43, 7.02, 20.75], [0.0, 5.61, 22.76], [-2.43, 7.02, 23.69], [-2.4, 4.19, 25.97], [-0.01, 5.71, 28.14], [-2.51, 7.13, 28.94], [7.29, 1.41, 6.51], [4.86, 2.81, 7.06], [4.86, 0.0, 9.36], [7.29, 1.4, 11.57], [4.86, 2.81, 12.5], [7.29, 1.4, 14.51], [4.86, 2.81, 15.45], [4.86, 0.0, 17.63], [7.29, 1.4, 19.82], [4.86, 2.81, 20.75], [7.29, 1.4, 22.76], [4.86, 2.81, 23.69], [4.8, 0.01, 25.97], [7.33, 1.31, 28.07], [4.86, 2.54, 28.94], [4.86, 5.61, 6.51], [2.43, 7.02, 7.06], [2.43, 4.21, 9.36], [4.86, 5.61, 11.57], [2.43, 7.02, 12.5], [4.86, 5.61, 14.51], [2.43, 7.02, 15.45], [2.43, 4.21, 17.63], [4.86, 5.61, 19.82], [2.43, 7.02, 20.75], [4.86, 5.61, 22.76], [2.43, 7.02, 23.69], [2.42, 4.24, 25.98], [4.94, 5.46, 28.1], [2.6, 6.91, 28.89], [1.88, 5.76, 49.49], [-0.2, 6.15, 48.59], [0.49, 4.15, 47.73], [-0.21, 6.15, 46.18], [0.48, 4.15, 45.33], [1.88, 5.75, 44.46], [0.49, 4.15, 42.89], [1.88, 5.76, 42.04], [-0.21, 6.16, 41.18], [1.88, 5.76, 39.61], [-0.21, 6.16, 38.76], [0.49, 4.15, 37.9], [-0.22, 6.16, 36.27], [0.47, 4.16, 35.5], [1.84, 5.85, 34.56], [0.48, 4.13, 33.09], [1.83, 5.79, 32.27], [-0.22, 6.13, 31.48], [-0.9, 8.16, 49.49], [1.88, 0.14, 48.59], [-2.28, 6.56, 47.73], [1.88, 0.14, 46.18], [-2.29, 6.56, 45.33], [-0.9, 8.16, 44.46], [-2.29, 6.56, 42.89], [-0.9, 8.16, 42.04], [1.88, 0.14, 41.18], [-0.9, 8.16, 39.61], [1.88, 0.14, 38.76], [-2.29, 6.56, 37.9], [1.89, 0.14, 36.29], [-2.3, 6.57, 35.48], [-0.82, 8.17, 34.53], [-2.32, 6.59, 33.11], [-0.87, 8.11, 32.18], [-2.7, 7.75, 30.83], [-1.59, 4.55, 49.49], [6.05, 4.95, 48.59], [6.74, 2.95, 47.73], [6.04, 4.95, 46.18], [6.73, 2.95, 45.33], [-1.6, 4.55, 44.46], [6.74, 2.95, 42.89], [-1.59, 4.55, 42.04], [6.04, 4.96, 41.18], [-1.6, 4.55, 39.61], [6.04, 4.96, 38.76], [6.74, 2.95, 37.9], [6.03, 4.96, 36.25], [6.76, 2.9, 35.51], [-1.64, 4.51, 34.57], [6.84, 2.74, 32.79], [-1.61, 4.57, 32.27], [6.08, 4.89, 31.4], [1.19, 2.15, 49.49], [-0.9, 2.55, 48.59], [-0.2, 0.54, 47.73], [-0.9, 2.55, 46.18], [-0.21, 0.54, 45.33], [1.18, 2.15, 44.46], [-0.21, 0.54, 42.89], [1.18, 2.15, 42.04], [-0.9, 2.55, 41.18], [1.18, 2.15, 39.61], [-0.9, 2.55, 38.76], [-0.21, 0.55, 37.9], [-0.88, 2.57, 36.32], [-0.22, 0.55, 35.59], [1.14, 2.04, 34.49], [-0.24, 0.57, 32.33], [1.22, 2.26, 32.16], [-0.64, 2.86, 30.89], [5.35, 6.96, 49.49], [3.27, 7.36, 48.59], [3.96, 5.35, 47.73], [3.26, 7.36, 46.18], [3.95, 5.35, 45.33], [5.35, 6.96, 44.46], [3.96, 5.35, 42.89], [5.35, 6.96, 42.04], [3.27, 7.36, 41.18], [5.35, 6.96, 39.61], [3.27, 7.36, 38.76], [3.96, 5.36, 37.9], [3.27, 7.33, 36.34], [3.96, 5.38, 35.49], [5.29, 7.08, 34.51], [3.93, 5.42, 33.05], [5.35, 6.88, 32.13], [3.05, 7.16, 30.85], [4.66, 3.35, 49.49], [2.57, 3.75, 48.59], [3.27, 1.75, 47.73], [2.57, 3.75, 46.18], [3.26, 1.75, 45.33], [4.65, 3.35, 44.46], [3.27, 1.75, 42.89], [4.65, 3.35, 42.04], [2.57, 3.75, 41.18], [4.65, 3.35, 39.61], [2.57, 3.75, 38.76], [3.27, 1.75, 37.9], [2.56, 3.75, 36.21], [3.26, 1.73, 35.49], [4.68, 3.32, 34.55], [3.23, 1.67, 32.89], [4.65, 3.4, 32.29], [2.59, 3.84, 31.38], [7.44, 0.95, 49.49], [5.35, 1.34, 48.59], [1.19, 7.76, 47.73], [5.35, 1.34, 46.18], [1.18, 7.76, 45.33], [7.43, 0.94, 44.46], [1.18, 7.76, 42.89], [7.43, 0.95, 42.04], [5.35, 1.35, 41.18], [7.43, 0.95, 39.61], [5.35, 1.35, 38.76], [1.18, 7.76, 37.9], [5.32, 1.36, 36.31], [1.21, 7.81, 35.54], [7.5, 0.92, 34.67], [1.3, 8.04, 32.68], [7.43, 1.03, 31.44], [5.12, 1.73, 30.82]], "relaxed_positions_A": [[2.43, 1.41, 6.51], [-0.0, 2.81, 7.06], [0.0, 0.0, 9.36], [2.43, 1.4, 11.57], [0.0, 2.81, 12.5], [2.43, 1.4, 14.51], [0.0, 2.81, 15.45], [0.0, 0.0, 17.63], [2.43, 1.4, 19.82], [0.0, 2.81, 20.75], [2.43, 1.4, 22.76], [0.0, 2.81, 23.69], [4.88, 8.38, 25.89], [2.25, 1.54, 28.21], [-0.22, 2.95, 28.89], [-0.0, 5.61, 6.51], [-2.43, 7.02, 7.06], [-2.43, 4.21, 9.36], [0.0, 5.61, 11.57], [-2.43, 7.02, 12.5], [0.0, 5.61, 14.51], [-2.43, 7.02, 15.45], [-2.43, 4.21, 17.63], [0.0, 5.61, 19.82], [-2.43, 7.02, 20.75], [0.0, 5.61, 22.76], [-2.43, 7.02, 23.69], [-2.41, 4.21, 25.9], [0.0, 5.72, 28.21], [-2.47, 7.16, 28.87], [7.29, 1.41, 6.51], [4.86, 2.81, 7.06], [4.86, 0.0, 9.36], [7.29, 1.4, 11.57], [4.86, 2.81, 12.5], [7.29, 1.4, 14.51], [4.86, 2.81, 15.45], [4.86, 0.0, 17.63], [7.29, 1.4, 19.82], [4.86, 2.81, 20.75], [7.29, 1.4, 22.76], [4.86, 2.81, 23.69], [4.81, 0.01, 25.88], [7.3, 1.31, 28.06], [4.85, 2.51, 28.95], [4.86, 5.61, 6.51], [2.43, 7.02, 7.06], [2.43, 4.21, 9.36], [4.86, 5.61, 11.57], [2.43, 7.02, 12.5], [4.86, 5.61, 14.51], [2.43, 7.02, 15.45], [2.43, 4.21, 17.63], [4.86, 5.61, 19.82], [2.43, 7.02, 20.75], [4.86, 5.61, 22.76], [2.43, 7.02, 23.69], [2.43, 4.24, 25.91], [4.96, 5.46, 28.23], [2.61, 6.93, 28.87], [1.89, 5.76, 49.4], [-0.2, 6.16, 48.5], [0.5, 4.15, 47.64], [-0.2, 6.16, 46.09], [0.49, 4.15, 45.23], [1.88, 5.76, 44.37], [0.5, 4.15, 42.8], [1.89, 5.76, 41.95], [-0.2, 6.16, 41.09], [1.89, 5.76, 39.52], [-0.2, 6.16, 38.66], [0.5, 4.16, 37.81], [-0.2, 6.16, 36.22], [0.49, 4.14, 35.38], [1.85, 5.81, 34.51], [0.51, 4.05, 33.02], [1.85, 5.77, 32.19], [-0.2, 6.15, 31.58], [-0.89, 8.16, 49.4], [1.89, 0.14, 48.5], [-2.28, 6.56, 47.64], [1.88, 0.14, 46.09], [-2.29, 6.56, 45.23], [-0.89, 8.16, 44.37], [-2.28, 6.56, 42.8], [-0.89, 8.16, 41.95], [1.89, 0.15, 41.09], [-0.89, 8.16, 39.52], [1.89, 0.15, 38.66], [-2.28, 6.56, 37.81], [1.92, 0.14, 36.27], [-2.3, 6.57, 35.36], [-0.83, 8.17, 34.49], [-2.38, 6.62, 33.04], [-0.86, 8.15, 32.1], [-2.65, 7.75, 30.77], [-1.58, 4.56, 49.4], [6.05, 4.95, 48.5], [6.75, 2.95, 47.64], [6.05, 4.95, 46.09], [6.74, 2.95, 45.23], [-1.59, 4.55, 44.37], [6.75, 2.95, 42.8], [-1.59, 4.56, 41.95], [6.05, 4.96, 41.09], [-1.59, 4.56, 39.52], [6.05, 4.96, 38.66], [6.75, 2.95, 37.81], [6.05, 4.95, 36.22], [6.77, 2.91, 35.38], [-1.61, 4.53, 34.52], [6.84, 2.75, 32.86], [-1.59, 4.58, 32.2], [6.1, 4.83, 31.43], [1.19, 2.15, 49.4], [-0.89, 2.55, 48.5], [-0.19, 0.55, 47.64], [-0.89, 2.55, 46.09], [-0.2, 0.55, 45.23], [1.19, 2.15, 44.37], [-0.2, 0.55, 42.8], [1.19, 2.15, 41.95], [-0.89, 2.55, 41.09], [1.19, 2.15, 39.52], [-0.89, 2.55, 38.66], [-0.2, 0.55, 37.81], [-0.88, 2.58, 36.28], [-0.2, 0.55, 35.48], [1.15, 2.06, 34.49], [-0.21, 0.54, 32.36], [1.25, 2.21, 31.95], [-0.71, 2.82, 30.89], [5.36, 6.96, 49.4], [3.28, 7.36, 48.5], [3.97, 5.36, 47.64], [3.27, 7.36, 46.09], [3.96, 5.36, 45.23], [5.36, 6.96, 44.37], [3.97, 5.36, 42.8], [5.36, 6.96, 41.95], [3.27, 7.36, 41.09], [5.36, 6.96, 39.52], [3.27, 7.36, 38.66], [3.97, 5.36, 37.81], [3.26, 7.33, 36.3], [3.98, 5.39, 35.38], [5.31, 7.05, 34.56], [3.97, 5.47, 33.0], [5.3, 6.86, 31.82], [3.04, 7.21, 30.86], [4.67, 3.35, 49.4], [2.58, 3.75, 48.5], [3.28, 1.75, 47.64], [2.58, 3.75, 46.09], [3.27, 1.75, 45.23], [4.66, 3.35, 44.37], [3.27, 1.75, 42.8], [4.66, 3.35, 41.95], [2.58, 3.76, 41.09], [4.66, 3.35, 39.52], [2.58, 3.75, 38.66], [3.27, 1.75, 37.81], [2.58, 3.76, 36.19], [3.26, 1.73, 35.38], [4.67, 3.34, 34.52], [3.22, 1.68, 32.91], [4.65, 3.4, 32.25], [2.64, 3.84, 31.38], [7.44, 0.95, 49.4], [5.36, 1.35, 48.5], [1.2, 7.76, 47.64], [5.36, 1.35, 46.09], [1.19, 7.76, 45.23], [7.44, 0.95, 44.37], [1.19, 7.76, 42.8], [7.44, 0.95, 41.95], [5.36, 1.35, 41.09], [7.44, 0.95, 39.52], [5.36, 1.35, 38.66], [1.19, 7.76, 37.81], [5.33, 1.36, 36.24], [1.21, 7.8, 35.39], [7.52, 0.92, 34.65], [1.31, 8.02, 32.75], [7.43, 1.03, 31.46], [5.13, 1.66, 30.89]], "largest_force_eV_per_A": 0.062}, "notes_on_the_results": {"warnings": ["In the slab of CaF₂, the elements' potentials have shifted from the bulk's by amounts that differ by 0.35 eV, and their mean places its edges.", "The comparison with measurements had no search of the whole zone, and took every spin–orbit shift from r²SCAN, so it doesn't test how the edges of BaMg₂Bi₂ are found here."]}, "run_times": ["structure search with the learned potential PET-MAD and D3 (186 atoms): 323 s on 16 vCPUs (AMD EPYC).", "r²SCAN+rVV10 potentials and edges of a bulk crystal in our DFT code, 2 runs (3 to 5 atoms): 4 to 9 s each on 16 vCPUs (AMD EPYC, Intel Xeon).", "HSE06 band edges of a bulk crystal in our DFT code, 2 runs (3 to 5 atoms): 5 to 9 s each on 16 vCPUs (AMD EPYC, Intel Xeon).", "r²SCAN+rVV10 relaxation of a slab in our DFT code, 3 runs (60 to 186 atoms): 49 to 791 s each on 16 vCPUs (AMD EPYC, Intel Xeon).", "r²SCAN+rVV10 single point of a slab in our DFT code (186 atoms): 257 s on 60 vCPUs (AMD EPYC).", "r²SCAN+rVV10 single point of a slab in our DFT code, 2 runs (60 to 126 atoms): 77 to 498 s each on 16 vCPUs (AMD EPYC, Intel Xeon).", "HSE06 band edges of BaMg₂Bi₂, at listed points and over the zone, in our DFT code (5 atoms): 14 s on 16 vCPUs (Intel Xeon).", "HSE06 band edges of BaMg₂Bi₂ over the zone, without and with spin–orbit coupling, each started from r²SCAN, in our DFT code (5 atoms): 392 s on 16 vCPUs (Intel Xeon).", "HSE06 band edges of CaF₂, at listed points and over the zone, in our DFT code (3 atoms): 7 s on 16 vCPUs (AMD EPYC)."]}